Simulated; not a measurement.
{"series": "Ions by the loss of Cl from HfClₙI, in the gas", "what_changes": "the number of Cl ligands, n", "about": "These values are gathered from the members' own records, and the series may have further members that aren't given here. A pair of members is compared in the methods that have both. The methods disagree on it if two put it in opposite orders, each by more than any stated margin, and it's otherwise too close to tell if one is within that margin. Signs are counted likewise. A percentage is null where the mean size is within the margin. Agreement between methods doesn't show that they're right.", "quantities": [{"quantity": "the threshold at 0 K of dissociative attachment, with the electron on what is lost, in eV", "methods_and_checks": ["A threshold is the least energy that an electron has to bring for the parts at rest, with no barrier or resonance calculated, and a negative one means that the step gives out energy. Single points in PySCF, in a triple-zeta basis with diffuse functions (quadruple zeta for CCSD(T)), on ωB97X-D3(BJ) structures, with a shared spin–orbit shift and, unless the value is vertical, zero-point energy. A member may never have been made. Each ion has the lowest form that any start reached. Other isomers weren't searched for, and may lie lower. Thresholds of attachment aren't checked against measurements."], "members": [{"member": "e⁻ + HfCl2I → HfClI + Cl⁻", "note": "In ωB97M-V, HfClI is a mixture of spins (⟨S²⟩ is 0.21, against 0.00 for a pure singlet), and no energy is corrected for that.", "ωB97M-V": 1.48, "PBE0-D3(BJ)": 1.72, "r²SCAN-D4": 1.85, "B2GP-PLYP-D3(BJ)": 1.71, "CCSD(T)": 1.61}, {"member": "e⁻ + HfCl3I → HfCl2I + Cl⁻", "ωB97M-V": 1.63, "PBE0-D3(BJ)": 1.66, "r²SCAN-D4": 1.67, "B2GP-PLYP-D3(BJ)": 1.75, "CCSD(T)": 1.67}], "agreement": {"margin": 0.05, "all methods": {"on_each_member's_sign": {"agree": 2, "disagree": 0}, "on_each_pair's_order": {"agree": 0, "disagree": 1}}, "PBE0-D3(BJ) against ωB97M-V": {"on_each_member's_sign": {"agree": 2, "disagree": 0}, "on_each_pair's_order": {"agree": 0, "disagree": 1}, "mean_difference": 0.135, "mean_absolute_difference_as_percent_of_the_mean_size": 8.7, "mean_absolute_difference_in_changes_between_members_as_percent_of_their_mean_size": 140.0}, "r²SCAN-D4 against ωB97M-V": {"on_each_member's_sign": {"agree": 2, "disagree": 0}, "on_each_pair's_order": {"agree": 0, "disagree": 1}, "mean_difference": 0.205, "mean_absolute_difference_as_percent_of_the_mean_size": 13.2, "mean_absolute_difference_in_changes_between_members_as_percent_of_their_mean_size": 220.0}, "B2GP-PLYP-D3(BJ) against ωB97M-V": {"on_each_member's_sign": {"agree": 2, "disagree": 0}, "on_each_pair's_order": {"agree": 0, "disagree": 0, "too_close_to_tell": 1}, "mean_difference": 0.175, "mean_absolute_difference_as_percent_of_the_mean_size": 11.3, "mean_absolute_difference_in_changes_between_members_as_percent_of_their_mean_size": 73.3}, "CCSD(T) against ωB97M-V": {"on_each_member's_sign": {"agree": 2, "disagree": 0}, "on_each_pair's_order": {"agree": 1, "disagree": 0}, "mean_difference": 0.085, "mean_absolute_difference_as_percent_of_the_mean_size": 5.5, "mean_absolute_difference_in_changes_between_members_as_percent_of_their_mean_size": 60.0}}}]}